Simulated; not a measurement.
{"material": "Fd-3m LiZn(100) on P6₃/mmc LiNbO₂(0001)", "family": "metals on semiconductors and insulators", "design": {"substrate": "LiNbO2", "film": "LiZn", "fit": 1}, "method": "One abrupt interface between two stoichiometric slabs in vacuum, at 0 K, with the film strained to the substrate. Each crystal was relaxed beforehand in r²SCAN+rVV10 in VASP. The learned potential PET-MAD ranked its faces and endings, and with D3 chose the arrangement, and but for a ferromagnet set the film's thinning and inner displacements and each slab's far face, which DFT holds as they are. r²SCAN+rVV10 in our DFT code (PAW, 480 eV, dipole correction) relaxed up to 6 Å on each side of the interface, and the same atoms of each slab alone, for up to three pairs of endings. The values are those of the pair with the highest work of separation less what its two cuts cost in the potential. Band edges are those of the unstrained bulk crystals in HSE06, plus any spin–orbit shift from r²SCAN in VASP, lined up by the atoms' potentials in each slab's middle, and followed to the interface along any field there.", "check_against_measurements": {"summary": "The barriers were compared with published measurements on 249 pairs, whatever face was measured and with a pair's two barriers related by its measured gap, and were 0.45 eV off for electrons and 0.53 for holes (root mean square), with the largest misses on wide gaps. Their differences between two substrates under one metal beat predicting none, though for electrons only narrowly without the gaps of over 5 eV, but those between two metals on one substrate didn't: they were 0.44 eV off against 0.38, though 70% of those measured at 0.2 eV or more had the right sign. The works were compared with those of 62 pairs, mostly from liquid drops on ceramics or glass and then raised by 28% (the median by which the solid metals' calculated surface energies exceed their liquids' measured surface tensions), and were 0.76 J/m² too high on average, most of all on nitrides, SiC and diamond, and their differences were worse than predicting none (1.04 against 0.54 J/m²). The dipole is unchecked. Where two metals' barriers were calculated to differ by 0.65 eV or more, the measured difference was typically a third of that, so a ranking of metals is the calculation's, and may not hold in real contacts. The 25 electron barriers that were calculated at 0.6 eV or less, with 1.5 eV or more for holes, were 0.5 eV too low on average. About a fifth of the library was added after this comparison: most of its magnets, ordered alloys and semimetals, every crystal of over 24 atoms, and those with Pr, Nd or a noble gas. Eleven electron barriers with those metals, seven of them Cr's, were then 0.77 eV off, or 0.43 without Cr on BN, which was 2.2 eV too low. Three more were stopped unfinished.", "properties": {"electron barrier": {"bar": "missed, with an error in a change of substrate of 0.63 eV, against a bar of 0.40 and 1.31 for predicting no change", "least_change_taken_as_resolved": "0.65 eV"}, "hole barrier": {"bar": "missed, with an error in a change of substrate of 0.80 eV, against a bar of 0.40 and 1.71 for predicting no change", "least_change_taken_as_resolved": "0.8 eV"}}, "failed": {"a barrier's change between two metals on one substrate": "an error of 0.44 eV, against a bar of 0.40 and 0.38 for predicting no change", "work of separation": "an error in a change of 1.04 J/m², against a bar of 0.45 and 0.54 for predicting no change"}}, "warnings": ["Nothing tests whether the two crystals would react, or whether this interface could be grown. Other faces, endings or oxygen contents can give very different values."], "caution": "Some of these results are doubtful; see the notes after them.", "substrate": {"formula": "LiNbO2", "space_group": "P6_3/mmc", "lattice_lengths_A": [2.896, 2.896, 10.366], "face": "(0001)", "cells_in_the_ending": 2, "outer_planes_before_relaxing": "Li, O₂ at 1.3 Å, Nb₂ at 2.6 Å", "hse06_gap_eV": 2.36, "spin_orbit_coupling_included": true, "bare_ionisation_energy_eV": 1.8, "bare_electron_affinity_eV": -0.56}, "film": {"formula": "LiZn", "space_group": "Fd-3m", "lattice_lengths_A": [6.076, 6.076, 6.076], "face": "(100)", "cells_in_the_ending": 1, "outer_planes_before_relaxing": "LiZn, LiZn at 1.5 Å", "bare_work_function_eV": 3.35}, "fit": "5 cells of LiZn(100) on 12 of LiNbO₂(0001), with [001] along [11-20], in 87.2 Å² and 272 atoms; the film is strained by −0.9% and −4.7% in the plane and +4.4% along its normal", "values": {"electron_barrier_eV": 1.02, "hole_barrier_eV": 1.34, "work_of_separation_J_per_m2": 1.05, "shortest_distance_across_A": 1.97, "interface_dipole_eV": 2.89}, "standard_errors": {"electron_barrier_eV": 0.05, "hole_barrier_eV": 0.05}, "definitions": {"electron_barrier_eV": "The substrate's conduction edge less the Fermi level.", "hole_barrier_eV": "The Fermi level less the substrate's valence edge.", "work_of_separation_J_per_m2": "The energy to part the interface into two relaxed slabs, with the film still strained.", "shortest_distance_across_A": "The shortest distance between an atom of the substrate and one of the film.", "interface_dipole_eV": "How far joining raises the film's levels against the substrate's, from where a common vacuum level puts them.", "standard_errors": "Rough allowances for tied endings, a field in a slab or charge in r²SCAN's bands. They aren't statistical, and leave out the method's own error."}, "search": ["the learned potential PET-MAD, with D3's dispersion, relaxed 32 placings, and has a work of separation of 1.24 J/m² for this one", "LiNbO₂(0001) is made neutral by a partly filled outer plane, and ends, before relaxing and in 2 cells of its face, in Li, O₂ at 1.3 Å, Nb₂ at 2.6 Å", "LiZn ends, before relaxing and in one cell of its face, in LiZn, LiZn at 1.5 Å"], "other_endings": [], "bonding": "shortest distance across 1.97 Å (Li–O, the film's atom first); contacts within 1.17 times their covalent radii and 0.7 Å of both atoms' shortest: Li–O 13.8 per nm² at 1.97–2.08 Å, Zn–Li 5.7 per nm² at 2.68–2.90 Å, Li–Li 2.3 per nm² at 2.70–2.95 Å", "structure": {"cell_A": [[-5.792, 0.0, 0.0], [2.896, -15.049, 0.0], [0.0, 0.0, 48.0]], "symbols": "Li O O Nb Nb O O Li Li O O Nb Nb O O Li Li O O Nb Nb O O Li Li O O Nb Nb O O Li Li O O Nb Nb O O Li Li O O Nb Nb O O Li Li O O Nb Nb O O Li Li O O Nb Nb O O Li Li O O Nb Nb O O Li Li O O Nb Nb O O Li Li O O Nb Nb O O Li Li O O Nb Nb O O Li Li O O Nb Nb O O Li Li O O Nb Nb O O Li Li O O Nb Nb O O Li Li O O Nb Nb O O Li Li O O Nb Nb O O Li Li O O Nb Nb O O Li Li O O Nb Nb O O Li Li O O Nb Nb O O Li Li O O Nb Nb O O Li Li O O Nb Nb O O Li Li O O Nb Nb O O Li Li O O Nb Nb O O Li Li Zn Li Zn Li Zn Li Zn Li Zn Li Zn Li Zn Li Zn Li Zn Li Zn Li Zn Li Zn Li Zn Li Zn Li Zn Li Zn Li Zn Li Zn Li Zn Li Zn Li Zn Li Zn Li Zn Li Zn Li Zn Li Zn Li Zn Li Zn Li Zn Li Zn Li Zn Li Zn Li Zn Li Zn Li Zn Li Zn Li Zn Li Zn Li Zn Li Zn", "substrate_atoms": 192, "positions_from_the_learned_potential_A": [[1.49, -12.52, 7.41], [0.03, -11.69, 8.25], [-1.47, -14.23, 8.32], [-1.46, -10.88, 9.57], [-2.88, -13.37, 9.63], [-0.01, -11.71, 10.91], [-1.43, -14.2, 10.94], [1.45, -12.55, 12.18], [-1.44, -12.54, 12.18], [-1.45, -10.87, 13.45], [-2.9, -13.38, 13.45], [0.0, -11.7, 14.77], [-1.45, -14.21, 14.77], [-1.45, -10.87, 16.09], [-2.9, -13.38, 16.09], [1.45, -12.54, 17.36], [-1.45, -12.54, 17.36], [0.0, -11.7, 18.63], [-1.45, -14.21, 18.63], [-1.45, -10.87, 19.95], [-2.9, -13.38, 19.95], [0.0, -11.7, 21.28], [-1.45, -14.21, 21.28], [1.45, -12.54, 22.52], [-1.45, -12.54, 22.52], [-1.45, -10.85, 23.79], [-2.9, -13.37, 23.78], [-0.0, -11.69, 25.09], [-1.46, -14.22, 25.1], [-1.45, -10.86, 26.48], [-2.9, -13.34, 26.43], [-1.42, -12.56, 27.48], [0.04, -10.01, 7.41], [-1.42, -9.18, 8.25], [-2.92, -11.72, 8.32], [-2.91, -8.37, 9.57], [1.46, -10.86, 9.63], [-1.46, -9.2, 10.91], [-2.88, -11.7, 10.94], [0.0, -10.04, 12.18], [-2.88, -10.03, 12.18], [-2.9, -8.36, 13.45], [1.45, -10.87, 13.45], [-1.45, -9.2, 14.77], [-2.9, -11.7, 14.77], [-2.9, -8.36, 16.09], [1.45, -10.87, 16.09], [0.0, -10.03, 17.36], [-2.9, -10.03, 17.36], [-1.45, -9.2, 18.63], [-2.9, -11.7, 18.63], [-2.9, -8.36, 19.95], [1.45, -10.87, 19.95], [-1.45, -9.2, 21.28], [-2.9, -11.7, 21.28], [-0.01, -10.02, 22.53], [-2.89, -10.02, 22.53], [-2.89, -8.35, 23.8], [1.44, -10.87, 23.77], [-1.45, -9.18, 25.14], [-2.9, -11.69, 25.1], [-2.94, -8.37, 26.45], [1.44, -10.86, 26.45], [-2.86, -9.94, 27.68], [-1.4, -7.5, 7.41], [-2.87, -6.67, 8.25], [1.43, -9.21, 8.32], [-4.35, -5.86, 9.57], [0.01, -8.36, 9.63], [-2.91, -6.7, 10.91], [1.46, -9.19, 10.94], [-1.45, -7.53, 12.18], [-4.33, -7.52, 12.18], [-4.34, -5.85, 13.45], [0.0, -8.36, 13.45], [-2.9, -6.69, 14.77], [1.45, -9.2, 14.77], [-4.34, -5.85, 16.09], [0.0, -8.36, 16.09], [-1.45, -7.52, 17.36], [1.45, -7.52, 17.36], [-2.9, -6.69, 18.63], [1.45, -9.2, 18.63], [-4.34, -5.85, 19.95], [0.0, -8.36, 19.95], [-2.9, -6.69, 21.28], [1.45, -9.2, 21.28], [-1.45, -7.52, 22.54], [1.45, -7.52, 22.54], [-4.35, -5.86, 23.82], [-0.01, -8.35, 23.8], [-2.9, -6.69, 25.15], [1.44, -9.19, 25.1], [-4.36, -5.86, 26.5], [0.03, -8.37, 26.45], [1.44, -7.51, 27.7], [-2.85, -4.99, 7.41], [-4.31, -4.16, 8.25], [-0.02, -6.7, 8.32], [-0.01, -3.35, 9.57], [-1.44, -5.85, 9.63], [-4.36, -4.19, 10.91], [0.02, -6.68, 10.94], [-2.9, -5.02, 12.18], [0.01, -5.01, 12.18], [0.0, -3.34, 13.45], [-1.45, -5.85, 13.45], [-4.34, -4.18, 14.77], [0.0, -6.69, 14.77], [0.0, -3.34, 16.09], [-1.45, -5.85, 16.09], [-2.9, -5.02, 17.36], [0.0, -5.02, 17.36], [-4.34, -4.18, 18.63], [0.0, -6.69, 18.63], [0.0, -3.34, 19.95], [-1.45, -5.85, 19.95], [-4.34, -4.18, 21.28], [0.0, -6.69, 21.28], [-2.9, -5.02, 22.54], [-0.0, -5.02, 22.54], [0.0, -3.35, 23.79], [-1.45, -5.86, 23.81], [-4.35, -4.18, 25.13], [-0.01, -6.69, 25.15], [-0.02, -3.34, 26.48], [-1.46, -5.81, 26.45], [-0.08, -5.17, 27.66], [-2.85, -15.03, 7.41], [1.48, -14.2, 8.25], [-2.92, -1.68, 8.32], [-0.01, -13.38, 9.57], [-4.33, -0.83, 9.63], [1.44, -14.22, 10.91], [-2.88, -1.66, 10.94], [0.0, -0.01, 12.18], [0.01, -15.04, 12.18], [0.0, -13.38, 13.45], [-4.34, -0.84, 13.45], [1.45, -14.21, 14.77], [-2.9, -1.67, 14.77], [0.0, -13.38, 16.09], [-4.34, -0.84, 16.09], [0.0, 0.0, 17.36], [-2.9, -0.0, 17.36], [1.45, -14.21, 18.63], [-2.9, -1.67, 18.63], [0.0, -13.38, 19.95], [-4.34, -0.84, 19.95], [1.45, -14.21, 21.28], [-2.9, -1.67, 21.28], [-0.0, -0.01, 22.52], [-0.0, -15.04, 22.52], [-0.0, -13.37, 23.78], [-4.36, -0.83, 23.77], [1.46, -14.21, 25.1], [-2.9, -1.68, 25.08], [-0.0, -13.37, 26.43], [-4.32, -0.85, 26.4], [-0.03, -15.03, 27.49], [-4.3, -2.49, 7.41], [0.03, -1.66, 8.25], [-1.47, -4.19, 8.32], [-1.46, -0.84, 9.57], [-2.88, -3.34, 9.63], [-0.01, -1.68, 10.91], [-1.43, -4.17, 10.94], [-4.34, -2.51, 12.18], [-1.44, -2.5, 12.18], [-1.45, -0.84, 13.45], [-2.9, -3.34, 13.45], [0.0, -1.67, 14.77], [-1.45, -4.18, 14.77], [-1.45, -0.84, 16.09], [-2.9, -3.34, 16.09], [-4.34, -2.51, 17.36], [-1.45, -2.51, 17.36], [0.0, -1.67, 18.63], [-1.45, -4.18, 18.63], [-1.45, -0.84, 19.95], [-2.9, -3.34, 19.95], [0.0, -1.67, 21.28], [-1.45, -4.18, 21.28], [-4.35, -2.51, 22.53], [-1.44, -2.51, 22.52], [-1.44, -0.83, 23.77], [-2.91, -3.37, 23.78], [-0.01, -1.66, 25.11], [-1.45, -4.17, 25.11], [-1.48, -0.85, 26.4], [-2.9, -3.33, 26.47], [-1.43, -2.43, 27.59], [-0.07, -11.99, 40.59], [-0.06, -14.99, 40.13], [-1.51, -13.49, 38.66], [1.39, -13.49, 38.74], [-0.06, -14.99, 37.1], [-0.06, -11.99, 37.16], [1.39, -13.49, 35.6], [-1.51, -13.49, 35.6], [-0.04, -12.0, 34.03], [-0.11, -14.97, 34.12], [-1.51, -13.01, 32.17], [1.54, -13.06, 32.1], [-0.03, -14.99, 31.66], [0.16, -13.36, 29.78], [1.43, -12.54, 27.49], [-4.24, -0.87, 29.75], [-0.07, -5.97, 40.59], [-0.06, -8.98, 40.13], [-1.51, -7.47, 38.66], [1.39, -7.47, 38.74], [-0.06, -8.97, 37.1], [-0.06, -5.97, 37.16], [1.39, -7.47, 35.6], [-1.51, -7.47, 35.6], [-0.06, -5.99, 33.97], [-0.04, -8.92, 34.05], [-1.49, -7.52, 32.34], [1.44, -7.48, 32.36], [0.18, -8.97, 30.65], [-0.05, -6.06, 30.61], [-0.0, -9.99, 27.6], [-1.44, -7.72, 29.27], [-2.96, -8.98, 40.59], [-2.96, -11.98, 40.13], [1.39, -10.48, 38.66], [-1.51, -10.48, 38.74], [-2.96, -11.98, 37.1], [-2.96, -8.98, 37.16], [-1.51, -10.48, 35.6], [1.39, -10.48, 35.6], [-3.0, -8.89, 34.1], [-2.95, -11.94, 34.05], [1.39, -10.44, 32.47], [-1.56, -10.3, 32.55], [-2.83, -13.66, 29.47], [-2.97, -9.13, 30.66], [-1.31, -11.17, 30.09], [1.63, -11.32, 29.99], [2.83, -15.0, 40.59], [-0.06, -2.96, 40.13], [-1.51, -1.45, 38.66], [-4.4, -1.45, 38.74], [-0.06, -2.96, 37.1], [2.84, -15.0, 37.16], [-4.4, -1.45, 35.6], [-1.51, -1.45, 35.6], [2.82, -14.83, 33.96], [-0.05, -3.08, 34.09], [-1.54, -1.69, 32.72], [-4.4, -1.67, 32.64], [-0.19, -2.71, 30.68], [-0.05, -0.05, 31.46], [-4.37, -2.47, 27.56], [-1.64, -0.72, 29.71], [-2.96, -2.96, 40.59], [-2.96, -5.97, 40.13], [-4.41, -4.46, 38.66], [-1.51, -4.46, 38.74], [-2.96, -5.97, 37.1], [-2.96, -2.96, 37.16], [-1.51, -4.46, 35.6], [-4.4, -4.46, 35.6], [-2.93, -3.11, 34.1], [-2.95, -5.98, 33.98], [-4.4, -4.48, 32.34], [-1.51, -4.5, 32.29], [-2.92, -6.1, 30.6], [-2.86, -2.77, 30.75], [-2.88, -5.06, 27.57], [-4.39, -4.31, 29.7]], "relaxed_positions_A": [[1.49, -12.52, 7.41], [0.03, -11.69, 8.25], [-1.47, -14.23, 8.32], [-1.46, -10.88, 9.57], [-2.88, -13.37, 9.63], [-0.01, -11.71, 10.91], [-1.43, -14.2, 10.94], [1.45, -12.55, 12.18], [-1.44, -12.54, 12.18], [-1.45, -10.87, 13.45], [-2.9, -13.38, 13.45], [0.0, -11.7, 14.77], [-1.45, -14.21, 14.77], [-1.45, -10.87, 16.09], [-2.9, -13.38, 16.09], [1.45, -12.54, 17.36], [-1.45, -12.54, 17.36], [0.0, -11.7, 18.63], [-1.45, -14.21, 18.63], [-1.45, -10.87, 19.95], [-2.9, -13.38, 19.95], [0.0, -11.7, 21.28], [-1.45, -14.21, 21.28], [1.45, -12.54, 22.53], [-1.45, -12.54, 22.53], [-1.44, -10.85, 23.82], [-2.89, -13.37, 23.81], [0.0, -11.7, 25.12], [-1.45, -14.22, 25.12], [-1.44, -10.87, 26.5], [-2.89, -13.34, 26.44], [-1.41, -12.56, 27.54], [0.04, -10.01, 7.41], [-1.42, -9.18, 8.25], [-2.92, -11.72, 8.32], [-2.91, -8.37, 9.57], [1.46, -10.86, 9.63], [-1.46, -9.2, 10.91], [-2.88, -11.7, 10.94], [0.0, -10.04, 12.18], [-2.88, -10.03, 12.18], [-2.9, -8.36, 13.45], [1.45, -10.87, 13.45], [-1.45, -9.2, 14.77], [-2.9, -11.7, 14.77], [-2.9, -8.36, 16.09], [1.45, -10.87, 16.09], [0.0, -10.03, 17.36], [-2.9, -10.03, 17.36], [-1.45, -9.2, 18.63], [-2.9, -11.7, 18.63], [-2.9, -8.36, 19.95], [1.45, -10.87, 19.95], [-1.45, -9.2, 21.28], [-2.9, -11.7, 21.28], [-0.0, -10.02, 22.54], [-2.89, -10.03, 22.54], [-2.89, -8.35, 23.83], [1.45, -10.86, 23.81], [-1.45, -9.18, 25.17], [-2.89, -11.69, 25.13], [-2.93, -8.38, 26.46], [1.45, -10.87, 26.47], [-2.84, -9.93, 27.73], [-1.4, -7.5, 7.41], [-2.87, -6.67, 8.25], [1.43, -9.21, 8.32], [-4.35, -5.86, 9.57], [0.01, -8.36, 9.63], [-2.91, -6.7, 10.91], [1.46, -9.19, 10.94], [-1.45, -7.53, 12.18], [-4.33, -7.52, 12.18], [-4.34, -5.85, 13.45], [0.0, -8.36, 13.45], [-2.9, -6.69, 14.77], [1.45, -9.2, 14.77], [-4.34, -5.85, 16.09], [0.0, -8.36, 16.09], [-1.45, -7.52, 17.36], [1.45, -7.52, 17.36], [-2.9, -6.69, 18.63], [1.45, -9.2, 18.63], [-4.34, -5.85, 19.95], [0.0, -8.36, 19.95], [-2.9, -6.69, 21.28], [1.45, -9.2, 21.28], [-1.45, -7.52, 22.55], [1.45, -7.51, 22.55], [-4.35, -5.86, 23.84], [-0.01, -8.35, 23.83], [-2.89, -6.69, 25.17], [1.45, -9.19, 25.13], [-4.34, -5.86, 26.51], [0.04, -8.38, 26.47], [1.46, -7.52, 27.76], [-2.85, -4.99, 7.41], [-4.31, -4.16, 8.25], [-0.02, -6.7, 8.32], [-0.01, -3.35, 9.57], [-1.44, -5.85, 9.63], [-4.36, -4.19, 10.91], [0.02, -6.68, 10.94], [-2.9, -5.02, 12.18], [0.01, -5.01, 12.18], [0.0, -3.34, 13.45], [-1.45, -5.85, 13.45], [-4.34, -4.18, 14.77], [0.0, -6.69, 14.77], [0.0, -3.34, 16.09], [-1.45, -5.85, 16.09], [-2.9, -5.02, 17.36], [0.0, -5.02, 17.36], [-4.34, -4.18, 18.63], [0.0, -6.69, 18.63], [0.0, -3.34, 19.95], [-1.45, -5.85, 19.95], [-4.34, -4.18, 21.28], [0.0, -6.69, 21.28], [-2.9, -5.02, 22.55], [0.0, -5.02, 22.55], [0.0, -3.35, 23.82], [-1.45, -5.86, 23.84], [-4.35, -4.18, 25.15], [-0.0, -6.69, 25.17], [-0.01, -3.33, 26.48], [-1.45, -5.8, 26.47], [-0.06, -5.18, 27.7], [-2.85, -15.03, 7.41], [1.48, -14.2, 8.25], [-2.92, -1.68, 8.32], [-0.01, -13.38, 9.57], [-4.33, -0.83, 9.63], [1.44, -14.22, 10.91], [-2.88, -1.66, 10.94], [0.0, -0.01, 12.18], [0.01, -15.04, 12.18], [0.0, -13.38, 13.45], [-4.34, -0.84, 13.45], [1.45, -14.21, 14.77], [-2.9, -1.67, 14.77], [0.0, -13.38, 16.09], [-4.34, -0.84, 16.09], [0.0, 0.0, 17.36], [-2.9, 0.0, 17.36], [1.45, -14.21, 18.63], [-2.9, -1.67, 18.63], [0.0, -13.38, 19.95], [-4.34, -0.84, 19.95], [1.45, -14.21, 21.28], [-2.9, -1.67, 21.28], [0.0, -0.0, 22.53], [0.0, -15.04, 22.53], [0.0, -13.37, 23.8], [-4.35, -0.83, 23.79], [1.46, -14.21, 25.13], [-2.89, -1.68, 25.1], [0.0, -13.38, 26.45], [-4.31, -0.85, 26.41], [-0.02, -15.04, 27.56], [-4.3, -2.49, 7.41], [0.03, -1.66, 8.25], [-1.47, -4.19, 8.32], [-1.46, -0.84, 9.57], [-2.88, -3.34, 9.63], [-0.01, -1.68, 10.91], [-1.43, -4.17, 10.94], [-4.34, -2.51, 12.18], [-1.44, -2.5, 12.18], [-1.45, -0.84, 13.45], [-2.9, -3.34, 13.45], [0.0, -1.67, 14.77], [-1.45, -4.18, 14.77], [-1.45, -0.84, 16.09], [-2.9, -3.34, 16.09], [-4.34, -2.51, 17.36], [-1.45, -2.51, 17.36], [0.0, -1.67, 18.63], [-1.45, -4.18, 18.63], [-1.45, -0.84, 19.95], [-2.9, -3.34, 19.95], [0.0, -1.67, 21.28], [-1.45, -4.18, 21.28], [-4.35, -2.52, 22.53], [-1.44, -2.51, 22.53], [-1.44, -0.83, 23.79], [-2.9, -3.36, 23.81], [-0.0, -1.66, 25.13], [-1.45, -4.17, 25.13], [-1.48, -0.85, 26.41], [-2.89, -3.33, 26.48], [-1.39, -2.41, 27.65], [-0.06, -11.99, 40.73], [-0.05, -15.0, 40.27], [-1.5, -13.49, 38.8], [1.4, -13.49, 38.88], [-0.05, -15.0, 37.23], [-0.05, -11.99, 37.3], [1.4, -13.49, 35.74], [-1.5, -13.49, 35.74], [-0.04, -12.0, 34.18], [-0.08, -14.95, 34.25], [-1.53, -12.99, 32.27], [1.48, -13.15, 32.3], [-0.15, -15.02, 31.72], [0.18, -13.39, 29.85], [1.44, -12.55, 27.54], [-4.35, -1.12, 29.82], [-0.06, -5.97, 40.73], [-0.05, -8.98, 40.27], [-1.5, -7.47, 38.8], [1.4, -7.47, 38.88], [-0.05, -8.98, 37.23], [-0.05, -5.97, 37.3], [1.4, -7.47, 35.74], [-1.5, -7.47, 35.74], [-0.05, -6.0, 34.14], [-0.02, -8.92, 34.18], [-1.48, -7.49, 32.41], [1.44, -7.47, 32.44], [0.19, -8.96, 30.7], [-0.05, -5.97, 30.63], [-0.01, -9.98, 27.65], [-1.49, -7.64, 29.38], [-2.95, -8.98, 40.73], [-2.95, -11.99, 40.27], [1.39, -10.48, 38.8], [-1.5, -10.48, 38.88], [-2.95, -11.99, 37.23], [-2.95, -8.98, 37.3], [-1.5, -10.48, 35.74], [1.4, -10.48, 35.74], [-3.0, -8.89, 34.24], [-2.95, -11.95, 34.2], [1.42, -10.46, 32.54], [-1.53, -10.27, 32.65], [-2.83, -13.73, 29.52], [-2.97, -9.14, 30.67], [-1.33, -11.22, 30.17], [1.6, -11.34, 30.03], [2.84, -15.0, 40.73], [-0.05, -2.96, 40.27], [-1.5, -1.45, 38.8], [-4.4, -1.45, 38.88], [-0.05, -2.96, 37.23], [2.85, -15.0, 37.3], [-4.39, -1.45, 35.74], [-1.5, -1.45, 35.74], [2.85, -14.83, 34.09], [-0.06, -3.08, 34.25], [-1.53, -1.63, 32.88], [-4.43, -1.68, 32.78], [-0.29, -2.8, 30.84], [-0.07, -0.07, 31.52], [-4.35, -2.47, 27.55], [-1.7, -0.79, 29.81], [-2.95, -2.96, 40.73], [-2.95, -5.97, 40.27], [-4.4, -4.46, 38.8], [-1.5, -4.46, 38.88], [-2.95, -5.97, 37.23], [-2.95, -2.96, 37.3], [-1.5, -4.46, 35.74], [-4.39, -4.46, 35.74], [-2.95, -3.09, 34.25], [-2.94, -5.99, 34.14], [-4.42, -4.49, 32.47], [-1.51, -4.52, 32.49], [-2.94, -5.99, 30.68], [-2.85, -2.81, 30.99], [-2.87, -5.07, 27.62], [-4.4, -4.16, 29.72]], "largest_force_eV_per_A": 0.055}, "notes_on_the_results": {"known_limit": "The crystals have begun to react or mix, which the values include, where atoms have lost at least half of their shortest bonds to their own crystal and are bonded to the other: 3 Li of LiZn (from Zn to O). Against measurements of liquid metals on crystals with a gap, this method's works of separation did worse than predicting no change. They are those of ideal, clean faces, and can be many times the measured ones, above all on diamond, SiC and nitrides.", "warnings": ["The slab of LiNbO₂ carries a field, by which its levels are put 0.36 eV lower at the interface than in its middle. The values are less sure for that.", "Alone, the slab of LiNbO₂ has states deep in its gap, as a face that isn't fully reconstructed does. Its bare levels, the dipole and the work may therefore be far from a real surface's.", "The interface has rearranged, moving an atom of Li in LiZn by 3.4 Å. The work includes that, and another search could end elsewhere."]}, "run_times": ["structure search with the learned potential PET-MAD and D3 (272 atoms): 897 s on 16 vCPUs (AMD EPYC).", "r²SCAN+rVV10 potentials and edges of a bulk crystal in our DFT code (8 atoms): 8 s on 16 vCPUs (AMD EPYC).", "HSE06 band edges of a bulk crystal in our DFT code (8 atoms): 5 s on 16 vCPUs (AMD EPYC).", "r²SCAN+rVV10 relaxation of a slab in our DFT code, 3 runs (192 to 272 atoms): 773 to 5,848 s each on 16 vCPUs (AMD EPYC).", "r²SCAN+rVV10 single point of a slab in our DFT code (272 atoms): 697 s on 60 vCPUs (AMD EPYC).", "r²SCAN+rVV10 single point of a slab in our DFT code (192 atoms): 681 s on 16 vCPUs (AMD EPYC).", "r²SCAN+rVV10 relaxation of a slab in our DFT code (80 atoms): 41 s on 16 vCPUs (AMD EPYC).", "r²SCAN+rVV10 single point of a slab in our DFT code (80 atoms): 22 s on 16 vCPUs (AMD EPYC)."]}